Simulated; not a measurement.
{"material": "R-3m CuAlO₂(01-12) on F-43m AlAs(110)", "family": "junctions of semiconductors and insulators", "design": {"substrate": "AlAs", "film": "CuAlO2", "fit": 1}, "method": "One abrupt interface between two stoichiometric slabs in vacuum, at 0 K, with the film strained to the substrate. Indices are on the axes of each space group's standard setting. Each crystal was relaxed beforehand in r²SCAN+rVV10 in VASP. The learned potential PET-MAD ranked its faces and endings, and with D3 chose the arrangement, and but for magnetic metals and some other magnets set the film's thinning and inner displacements and each slab's far face, which DFT holds as they are. r²SCAN+rVV10 in our DFT code (PAW, 480 eV, dipole correction) relaxed up to 6 Å on each side of the interface, and the same atoms of each slab alone, for up to three pairs of endings. The values are those of the pair with the highest work of separation less the cost of its two cuts, which is the potential's less what the bare slabs gain in DFT. Band edges are those of the unstrained bulk crystals in HSE06, plus any spin–orbit shift from r²SCAN in VASP, lined up by the atoms' potentials in each slab's middle, and followed to the interface along any field there.", "check_against_measurements": {"summary": "The valence offsets were compared with published measurements on 103 pairs, whatever face was measured, and the conduction offsets on 40, many of them derived from measured gaps. They were 0.91 and 0.93 eV off (root mean square). Half of the valence offsets were within 0.38 eV, but 19 missed by over 1 eV, and the worst by 3.9 eV. Sorted afterwards, those with a face that is said to be made neutral by a partly filled plane, or with a warning of a field, did no better than predicting no change, and those with a gap of over 6 eV were about 1.2 eV off. The work and the dipole are unchecked. About a fifth of the library was added after this comparison: most of its magnets, ordered alloys and semimetals, every crystal of over 24 atoms, and those with Pr, Nd or a noble gas.", "properties": {"valence offset": {"bar": "missed, with a mean error in a change of 0.92 eV, against a bar of 0.35 and 1.76 for predicting no change", "least_change_taken_as_resolved": "0.95 eV"}, "conduction offset": {"bar": "missed, with a mean error in a change of 0.70 eV, against a bar of 0.35 and 1.42 for predicting no change", "least_change_taken_as_resolved": "0.95 eV"}}}, "known_limit": "Our DFT code often warns that a k-mesh, which is shifted off Γ, lacks the crystal's symmetry. For 107 bulk crystals with that warning, the HSE06 gaps were within 0.1 eV of VASP's. Its effect on the slabs is untested.", "warnings": ["Nothing tests how far the two crystals would react in time, or whether this interface could be grown. Other faces, endings or oxygen contents can give very different values."], "caution": "Some of these results are doubtful; see the notes after them.", "substrate": {"formula": "AlAs", "space_group": "F-43m", "lattice_lengths_A": [5.667, 5.667, 5.667], "face": "(110)", "cells_in_the_ending": 1, "outer_planes_before_relaxing": "AlAs, AlAs at 2.0 Å", "on_the_relaxed_bare_face": "each element's outermost atom lies at a depth of 0.0 Å for As and 0.7 Å for Al", "hse06_gap_eV": 1.98, "r2scan_rvv10_gap_without_spin_orbit_coupling_eV": 1.76, "spin_orbit_coupling_included": true, "bare_ionisation_energy_eV": 5.74, "bare_electron_affinity_eV": 3.76}, "film": {"formula": "CuAlO2", "space_group": "R-3m", "lattice_lengths_A": [2.834, 2.834, 16.945], "face": "(01-12)", "cells_in_the_ending": 1, "outer_planes_before_relaxing": "O, CuAl at 0.5 Å, O at 1.0 Å, O at 2.4 Å", "on_the_relaxed_bare_face": "each element's outermost atom lies at a depth of 0.0 Å for O, 0.5 Å for Cu and 0.5 Å for Al", "note": "The lattice lengths are the unstrained crystal's, and the bare levels the strained film's.", "hse06_gap_eV": 3.5, "r2scan_rvv10_gap_without_spin_orbit_coupling_eV": 2.24, "spin_orbit_coupling_included": true, "bare_ionisation_energy_eV": 5.78, "bare_electron_affinity_eV": 2.28}, "fit": "4 cells of CuAlO₂(01-12) on 3 of AlAs(110), with [2-1-10] along [001], in 68.1 Å² and 182 atoms; the film is strained by +2.2% and +0.0% in the plane and −0.7% along its normal", "values": {"valence_offset_eV": -0.75, "conduction_offset_eV": 0.76, "work_of_separation_J_per_m2": 0.68, "shortest_distance_across_A": 1.8, "interface_dipole_eV": -0.72, "alignment": "straddling (type I), with the lower conduction edge in AlAs and the higher valence edge in AlAs"}, "standard_errors": {}, "definitions": {"valence_offset_eV": "The film's valence edge less the substrate's.", "conduction_offset_eV": "The film's conduction edge less the substrate's.", "work_of_separation_J_per_m2": "The energy to part the interface into two relaxed slabs, with the film still strained.", "shortest_distance_across_A": "The shortest distance between an atom of the substrate and one of the film.", "interface_dipole_eV": "How far joining raises the film's levels against the substrate's, from where a common vacuum level puts them."}, "search": ["the learned potential PET-MAD, with D3's dispersion, relaxed 32 placings, and has a work of separation of 0.67 J/m² for this one", "AlAs ends, before relaxing and in one cell of its face, in AlAs, AlAs at 2.0 Å", "CuAlO₂ ends, before relaxing and in one cell of its face, in O, CuAl at 0.5 Å, O at 1.0 Å, O at 2.4 Å"], "other_endings": [], "bonding": "shortest distance across 1.80 Å (O–Al, the film's atom first); contacts within 1.17 times their covalent radii and 0.7 Å of both atoms' shortest: O–Al 2.9 per nm² at 1.80–1.91 Å, Cu–As 1.5 per nm² at 2.34 Å, Cu–Al 1.5 per nm² at 2.56 Å, Al–As 1.5 per nm² at 2.64 Å", "structure": {"cell_A": [[0.0, 5.667, 0.0], [-12.022, 0.0, 0.0], [0.0, 0.0, 50.4]], "symbols": "Al As Al As Al As Al As Al As Al As Al As Al As Al As Al As Al As Al As Al As Al As Al As Al As Al As Al As Al As Al As Al As Al As Al As Al As Al As Al As Al As O Cu Al O O Cu Al O O Cu Al O O Cu Al O O Cu Al O O Cu Al O O Cu Al O O Cu Al O O Cu Al O O Cu Al O O Cu Al O O Cu Al O O Cu Al O O Cu Al O O Cu Al O O Cu Al O O Cu Al O O Cu Al O O Cu Al O O Cu Al O O Cu Al O O Cu Al O O Cu Al O O Cu Al O O Cu Al O O Cu Al O O Cu Al O O Cu Al O O Cu Al O O Cu Al O O Cu Al O O Cu Al O", "substrate_atoms": 54, "positions_from_the_learned_potential_A": [[-8.02, 5.24, 8.07], [-6.01, 4.08, 7.39], [-6.01, 2.85, 9.52], [-8.02, 1.43, 9.63], [-8.01, 5.65, 11.63], [-6.01, 4.22, 11.59], [-6.01, 2.83, 13.62], [-8.01, 1.42, 13.62], [-8.01, 0.0, 15.62], [-6.01, 4.25, 15.62], [-6.01, 2.83, 17.62], [-8.01, 1.42, 17.62], [-7.97, 0.03, 19.69], [-6.02, 4.21, 19.69], [-6.05, 2.88, 21.81], [-7.99, 1.35, 21.8], [-8.23, 5.44, 23.78], [-6.04, 4.21, 23.85], [-4.01, 5.24, 8.07], [-2.01, 4.08, 7.39], [-2.0, 2.85, 9.52], [-4.01, 1.43, 9.63], [-4.01, 5.65, 11.63], [-2.0, 4.22, 11.59], [-2.0, 2.83, 13.62], [-4.01, 1.42, 13.62], [-4.01, 0.0, 15.62], [-2.0, 4.25, 15.62], [-2.0, 2.83, 17.62], [-4.01, 1.42, 17.62], [-4.06, 0.04, 19.67], [-2.06, 4.27, 19.59], [-2.0, 2.8, 21.54], [-4.03, 1.45, 21.73], [-3.94, 5.5, 23.59], [-1.93, 4.15, 23.52], [-0.0, 5.24, 8.07], [-10.02, 4.08, 7.39], [-10.02, 2.85, 9.52], [-0.0, 1.43, 9.63], [-12.02, 5.65, 11.63], [-10.02, 4.22, 11.59], [-10.02, 2.83, 13.62], [0.0, 1.42, 13.62], [0.0, 0.0, 15.62], [-10.02, 4.25, 15.62], [-10.02, 2.83, 17.62], [-12.02, 1.42, 17.62], [-12.02, 5.58, 19.51], [-9.97, 4.25, 19.6], [-9.94, 2.77, 21.55], [-12.0, 1.52, 21.32], [-0.05, 5.38, 22.79], [-10.22, 4.13, 23.48], [-4.65, 1.39, 43.01], [-6.47, 1.39, 42.56], [-3.65, 5.64, 42.48], [-2.32, 1.39, 42.19], [-3.84, 5.64, 40.65], [-5.67, 5.64, 40.21], [-2.65, 1.39, 40.24], [-1.47, 5.64, 39.78], [-3.06, 1.39, 38.39], [-4.88, 1.39, 37.9], [-1.88, 5.64, 37.9], [-6.71, 1.39, 37.4], [-2.36, 5.65, 36.07], [-4.18, 5.64, 35.56], [-7.19, 1.39, 35.56], [-6.01, 5.64, 35.06], [-1.66, 1.4, 33.73], [-3.49, 1.39, 33.22], [-6.49, 5.64, 33.22], [-5.31, 1.39, 32.72], [-6.97, 5.65, 31.39], [-2.79, 5.64, 30.88], [-5.79, 1.39, 30.88], [-4.61, 5.64, 30.41], [-6.21, 1.41, 29.06], [-2.01, 1.41, 28.58], [-5.03, 5.65, 28.6], [-3.82, 1.39, 28.14], [-5.46, 0.01, 26.81], [-7.24, 0.05, 26.35], [-4.2, 1.46, 26.34], [-3.58, 0.11, 25.34], [-10.66, 1.39, 43.01], [-0.46, 1.39, 42.56], [-9.66, 5.64, 42.48], [-8.33, 1.39, 42.19], [-9.86, 5.64, 40.65], [-11.68, 5.64, 40.21], [-8.66, 1.39, 40.24], [-7.48, 5.64, 39.78], [-9.07, 1.39, 38.39], [-10.89, 1.39, 37.9], [-7.89, 5.64, 37.9], [-0.7, 1.39, 37.4], [-8.37, 5.65, 36.07], [-10.2, 5.64, 35.56], [-1.18, 1.39, 35.56], [-0.0, 5.64, 35.06], [-7.67, 1.4, 33.73], [-9.5, 1.39, 33.22], [-0.48, 5.64, 33.22], [-11.32, 1.39, 32.72], [-0.96, 5.65, 31.39], [-8.8, 5.64, 30.88], [-11.81, 1.39, 30.88], [-10.63, 5.63, 30.37], [-0.19, 1.37, 28.98], [-8.02, 1.39, 28.58], [-11.04, 5.62, 28.5], [-9.84, 1.36, 28.09], [-11.29, 5.63, 26.48], [-0.62, 5.02, 25.23], [-10.08, 1.39, 26.27], [-8.93, 0.06, 25.55], [-4.65, 4.23, 43.01], [-6.47, 4.22, 42.56], [-3.65, 2.81, 42.48], [-2.32, 4.23, 42.19], [-3.84, 2.81, 40.65], [-5.67, 2.81, 40.21], [-2.65, 4.23, 40.24], [-1.47, 2.81, 39.78], [-3.06, 4.23, 38.39], [-4.88, 4.22, 37.9], [-1.88, 2.81, 37.9], [-6.71, 4.22, 37.4], [-2.36, 2.82, 36.07], [-4.18, 2.81, 35.56], [-7.19, 4.23, 35.56], [-6.01, 2.8, 35.06], [-1.66, 4.24, 33.73], [-3.49, 4.22, 33.22], [-6.49, 2.81, 33.22], [-5.31, 4.22, 32.72], [-6.97, 2.82, 31.39], [-2.79, 2.81, 30.88], [-5.79, 4.23, 30.88], [-4.6, 2.82, 30.41], [-6.22, 4.23, 29.05], [-2.03, 4.21, 28.53], [-5.03, 2.83, 28.58], [-3.84, 4.27, 28.08], [-5.45, 2.8, 26.75], [-7.23, 2.81, 26.21], [-4.31, 4.24, 26.23], [-3.17, 2.85, 25.86], [-10.66, 4.23, 43.01], [-0.46, 4.22, 42.56], [-9.66, 2.81, 42.48], [-8.33, 4.23, 42.19], [-9.86, 2.81, 40.65], [-11.68, 2.81, 40.21], [-8.66, 4.23, 40.24], [-7.48, 2.81, 39.78], [-9.07, 4.23, 38.39], [-10.89, 4.22, 37.9], [-7.89, 2.81, 37.9], [-0.7, 4.22, 37.4], [-8.37, 2.82, 36.07], [-10.2, 2.81, 35.56], [-1.18, 4.23, 35.56], [-0.0, 2.8, 35.06], [-7.67, 4.24, 33.73], [-9.5, 4.22, 33.22], [-0.48, 2.81, 33.22], [-11.32, 4.22, 32.72], [-0.96, 2.82, 31.39], [-8.8, 2.81, 30.88], [-11.81, 4.23, 30.88], [-10.63, 2.81, 30.36], [-0.2, 4.22, 28.97], [-8.03, 4.22, 28.54], [-11.05, 2.8, 28.5], [-9.85, 4.22, 28.02], [-11.42, 2.75, 26.58], [-1.3, 2.81, 26.17], [-10.12, 4.16, 26.11], [-9.02, 2.75, 25.83]], "relaxed_positions_A": [[-8.02, 5.24, 8.07], [-6.01, 4.08, 7.39], [-6.01, 2.85, 9.52], [-8.02, 1.43, 9.63], [-8.01, 5.65, 11.63], [-6.01, 4.22, 11.59], [-6.01, 2.83, 13.62], [-8.01, 1.42, 13.62], [-8.01, 0.0, 15.62], [-6.01, 4.25, 15.62], [-6.01, 2.83, 17.62], [-8.01, 1.42, 17.62], [-7.97, 0.03, 19.69], [-6.02, 4.21, 19.69], [-6.05, 2.88, 21.81], [-7.99, 1.34, 21.82], [-8.25, 5.43, 23.79], [-6.06, 4.22, 23.85], [-4.01, 5.24, 8.07], [-2.01, 4.08, 7.39], [-2.0, 2.85, 9.52], [-4.01, 1.43, 9.63], [-4.01, 5.65, 11.63], [-2.0, 4.22, 11.59], [-2.0, 2.83, 13.62], [-4.01, 1.42, 13.62], [-4.01, 0.0, 15.62], [-2.0, 4.25, 15.62], [-2.0, 2.83, 17.62], [-4.01, 1.42, 17.62], [-4.06, 0.04, 19.67], [-2.06, 4.28, 19.59], [-2.0, 2.8, 21.53], [-4.03, 1.45, 21.73], [-3.94, 5.49, 23.59], [-1.92, 4.14, 23.54], [-0.0, 5.24, 8.07], [-10.02, 4.08, 7.39], [-10.02, 2.85, 9.52], [-0.0, 1.43, 9.63], [-12.02, 5.65, 11.63], [-10.02, 4.22, 11.59], [-10.02, 2.83, 13.62], [0.0, 1.42, 13.62], [0.0, 0.0, 15.62], [-10.02, 4.25, 15.62], [-10.02, 2.83, 17.62], [-12.02, 1.42, 17.62], [-12.02, 5.58, 19.51], [-9.96, 4.26, 19.59], [-9.93, 2.77, 21.53], [-12.0, 1.53, 21.33], [-0.06, 5.42, 22.84], [-10.24, 4.11, 23.49], [-4.64, 1.39, 43.01], [-6.45, 1.39, 42.56], [-3.63, 5.64, 42.48], [-2.31, 1.39, 42.19], [-3.83, 5.64, 40.65], [-5.65, 5.64, 40.22], [-2.63, 1.39, 40.24], [-1.45, 5.64, 39.78], [-3.04, 1.39, 38.39], [-4.87, 1.39, 37.9], [-1.86, 5.64, 37.9], [-6.69, 1.38, 37.4], [-2.34, 5.65, 36.07], [-4.17, 5.64, 35.56], [-7.18, 1.39, 35.56], [-6.0, 5.63, 35.06], [-1.64, 1.4, 33.73], [-3.47, 1.39, 33.22], [-6.48, 5.64, 33.22], [-5.3, 1.38, 32.72], [-6.96, 5.65, 31.39], [-2.77, 5.64, 30.88], [-5.78, 1.39, 30.88], [-4.59, 5.64, 30.42], [-6.2, 1.41, 29.07], [-2.0, 1.41, 28.59], [-5.02, 5.65, 28.6], [-3.81, 1.39, 28.14], [-5.46, 0.01, 26.81], [-7.25, 0.06, 26.36], [-4.21, 1.46, 26.34], [-3.59, 0.11, 25.34], [-10.65, 1.39, 43.01], [-0.44, 1.39, 42.56], [-9.64, 5.64, 42.48], [-8.32, 1.39, 42.19], [-9.84, 5.64, 40.65], [-11.66, 5.64, 40.22], [-8.64, 1.39, 40.24], [-7.47, 5.64, 39.78], [-9.05, 1.39, 38.39], [-10.88, 1.39, 37.9], [-7.87, 5.64, 37.9], [-0.68, 1.38, 37.4], [-8.35, 5.65, 36.07], [-10.18, 5.64, 35.56], [-1.16, 1.39, 35.56], [0.02, 5.63, 35.06], [-7.66, 1.4, 33.73], [-9.48, 1.39, 33.22], [-0.47, 5.64, 33.22], [-11.31, 1.38, 32.72], [-0.95, 5.65, 31.39], [-8.78, 5.64, 30.88], [-11.79, 1.39, 30.88], [-10.61, 5.63, 30.38], [-0.18, 1.37, 28.99], [-8.01, 1.39, 28.58], [-11.03, 5.62, 28.51], [-9.84, 1.35, 28.09], [-11.29, 5.63, 26.49], [-0.68, 5.06, 25.29], [-10.08, 1.39, 26.28], [-8.94, 0.05, 25.55], [-4.64, 4.22, 43.01], [-6.45, 4.22, 42.56], [-3.63, 2.81, 42.48], [-2.31, 4.22, 42.19], [-3.83, 2.81, 40.65], [-5.65, 2.8, 40.22], [-2.63, 4.22, 40.24], [-1.45, 2.81, 39.78], [-3.04, 4.22, 38.39], [-4.87, 4.22, 37.9], [-1.86, 2.81, 37.9], [-6.69, 4.22, 37.4], [-2.34, 2.82, 36.07], [-4.17, 2.8, 35.56], [-7.18, 4.22, 35.56], [-6.0, 2.8, 35.06], [-1.64, 4.23, 33.73], [-3.47, 4.22, 33.22], [-6.48, 2.81, 33.22], [-5.3, 4.22, 32.72], [-6.96, 2.82, 31.39], [-2.77, 2.8, 30.88], [-5.78, 4.22, 30.88], [-4.59, 2.81, 30.41], [-6.21, 4.23, 29.06], [-2.02, 4.21, 28.54], [-5.02, 2.83, 28.58], [-3.83, 4.27, 28.08], [-5.45, 2.8, 26.75], [-7.25, 2.79, 26.26], [-4.31, 4.24, 26.24], [-3.17, 2.85, 25.86], [-10.65, 4.22, 43.01], [-0.44, 4.22, 42.56], [-9.64, 2.81, 42.48], [-8.32, 4.22, 42.19], [-9.84, 2.81, 40.65], [-11.66, 2.8, 40.22], [-8.64, 4.22, 40.24], [-7.47, 2.81, 39.78], [-9.05, 4.22, 38.39], [-10.88, 4.22, 37.9], [-7.87, 2.81, 37.9], [-0.68, 4.22, 37.4], [-8.35, 2.82, 36.07], [-10.18, 2.8, 35.56], [-1.16, 4.22, 35.56], [0.02, 2.8, 35.06], [-7.66, 4.23, 33.73], [-9.48, 4.22, 33.22], [-0.47, 2.81, 33.22], [-11.31, 4.22, 32.72], [-0.95, 2.82, 31.39], [-8.78, 2.8, 30.88], [-11.79, 4.22, 30.88], [-10.61, 2.81, 30.37], [-0.2, 4.22, 28.98], [-8.03, 4.22, 28.55], [-11.04, 2.8, 28.5], [-9.84, 4.22, 28.02], [-11.42, 2.75, 26.59], [-1.3, 2.81, 26.2], [-10.12, 4.16, 26.13], [-9.02, 2.76, 25.83]], "largest_force_eV_per_A": 0.033}, "notes_on_the_results": {"warnings": ["The joined cell has rearranged, moving an atom of Cu in CuAlO₂ by 1.3 Å, and another search could end elsewhere.", "The crystals have begun to react or mix, and the values include that. These atoms have lost at least half of their shortest bonds to their own crystal, and are bonded to the other: 1 Cu of CuAlO₂ (from O to As)."]}, "run_times": ["structure search with the learned potential PET-MAD and D3 (182 atoms): 631 s on 16 vCPUs (AMD EPYC).", "r²SCAN+rVV10 potentials and edges of a bulk crystal in our DFT code, 2 runs (2 to 4 atoms): 4 to 5 s each on 16 vCPUs (AMD EPYC).", "HSE06 band edges of a bulk crystal in our DFT code, 2 runs (2 to 4 atoms): 6 s each on 16 vCPUs (AMD EPYC).", "r²SCAN+rVV10 relaxation of a slab in our DFT code, 3 runs (54 to 182 atoms): 40 to 506 s each on 16 vCPUs (AMD EPYC, Intel Xeon).", "r²SCAN+rVV10 single point of a slab in our DFT code, 3 runs (54 to 182 atoms): 24 to 222 s each on 16 vCPUs (AMD EPYC, Intel Xeon)."]}